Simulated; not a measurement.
{"material": "Pm-3m SrHg(100) on Pmn2₁ Cu₂MgSiSe₄(010)", "family": "metals on semiconductors and insulators", "design": {"substrate": "Cu2MgSiSe4", "film": "SrHg", "fit": 1}, "method": "One abrupt interface between two stoichiometric slabs in vacuum, at 0 K, with the film strained to the substrate. Indices are on the axes of each space group's standard setting. Each crystal was relaxed beforehand in r²SCAN+rVV10 in VASP. The learned potential PET-MAD ranked its faces and endings, and with D3 chose the arrangement, and but for magnetic metals and some other magnets set the film's thinning and inner displacements and each slab's far face, which DFT holds as they are. r²SCAN+rVV10 in our DFT code (PAW, 480 eV, dipole correction) relaxed up to 6 Å on each side of the interface, and the same atoms of each slab alone, for up to three pairs of endings. The values are those of the pair with the highest work of separation less the cost of its two cuts, which is the potential's less what the bare slabs gain in DFT. Band edges are those of the unstrained bulk crystals in HSE06, plus any spin–orbit shift from r²SCAN in VASP, lined up by the atoms' potentials in each slab's middle, and followed to the interface along any field there.", "check_against_measurements": {"summary": "The barriers were compared with published measurements on 249 pairs, whatever face was measured and with a pair's two barriers related by its measured gap, and were 0.45 eV off for electrons and 0.53 for holes (root mean square), with the largest misses on wide gaps. Their differences between two substrates under one metal beat predicting none, though for electrons only narrowly without the gaps of over 5 eV, but those between two metals on one substrate didn't: they were 0.44 eV off against 0.38, though 70% of those measured at 0.2 eV or more had the right sign. The works were compared with those of 62 pairs, mostly from liquid drops on ceramics or glass and then raised by 28% (the median by which the solid metals' calculated surface energies exceed their liquids' measured surface tensions), and were 0.76 J/m² too high on average, most of all on nitrides, SiC and diamond, and their differences were worse than predicting none (1.04 against 0.54 J/m²). The dipole is unchecked. Where two metals' barriers were calculated to differ by 0.65 eV or more, the measured difference was typically a third of that, so a ranking of metals is the calculation's, and may not hold in real contacts. The 25 electron barriers that were calculated at 0.6 eV or less, with 1.5 eV or more for holes, were 0.5 eV too low on average. About a fifth of the library was added after this comparison: most of its magnets, ordered alloys and semimetals, every crystal of over 24 atoms, and those with Pr, Nd or a noble gas. Eleven electron barriers with those metals, seven of them Cr's, were then 0.77 eV off, or 0.43 without Cr on BN, which was 2.2 eV too low. Three more were stopped unfinished.", "properties": {"electron barrier": {"bar": "missed, with an error in a change of substrate of 0.63 eV, against a bar of 0.40 and 1.31 for predicting no change", "least_change_taken_as_resolved": "0.65 eV"}, "hole barrier": {"bar": "missed, with an error in a change of substrate of 0.80 eV, against a bar of 0.40 and 1.71 for predicting no change", "least_change_taken_as_resolved": "0.8 eV"}}, "failed": {"a barrier's change between two metals on one substrate": "an error of 0.44 eV, against a bar of 0.40 and 0.38 for predicting no change", "work of separation": "an error in a change of 1.04 J/m², against a bar of 0.45 and 0.54 for predicting no change"}}, "known_limit": "Against measurements of liquid metals on crystals with a gap, this method's works of separation did worse than predicting no change. They are those of ideal, clean faces, and can be many times the measured ones, above all on diamond, SiC and nitrides.", "warnings": ["Nothing tests how far the two crystals would react in time, or whether this interface could be grown. Other faces, endings or oxygen contents can give very different values."], "caution": "Some of these results are doubtful; see the notes after them.", "substrate": {"formula": "Cu2MgSiSe4", "space_group": "Pmn2_1", "lattice_lengths_A": [7.916, 6.763, 6.495], "face": "(010)", "cells_in_the_ending": 1, "outer_planes_before_relaxing": "Cu₂Se₂, MgSiSe at 1.1 Å, Se at 1.3 Å", "on_the_relaxed_bare_face": "each element's outermost atom lies at a depth of 0.0 Å for Se, 0.8 Å for Cu, 1.1 Å for Si and 1.3 Å for Mg", "hse06_gap_eV": 2.12, "r2scan_rvv10_gap_without_spin_orbit_coupling_eV": 1.35, "spin_orbit_coupling_included": true, "bare_ionisation_energy_eV": 5.67, "bare_electron_affinity_eV": 3.55}, "film": {"formula": "SrHg", "space_group": "Pm-3m", "lattice_lengths_A": [3.949, 3.949, 3.949], "face": "(100)", "cells_in_the_ending": 1, "outer_planes_before_relaxing": "Sr, Hg at 2.0 Å", "on_the_relaxed_bare_face": "each element's outermost atom lies at a depth of 0.0 Å for Sr and 1.8 Å for Hg", "note": "The lattice lengths are the unstrained crystal's, and the bare levels the strained film's.", "bare_work_function_eV": 2.96}, "fit": "10 cells of SrHg(100) on 3 of Cu₂MgSiSe₄(010), with [010] along [100], in 154.2 Å² and 252 atoms; the film is strained by +0.2% and −1.3% in the plane and +0.5% along its normal", "values": {"electron_barrier_eV": 0.68, "hole_barrier_eV": 1.44, "work_of_separation_J_per_m2": 1.24, "shortest_distance_across_A": 2.85, "interface_dipole_eV": -1.27}, "standard_errors": {}, "definitions": {"electron_barrier_eV": "The substrate's conduction edge less the Fermi level.", "hole_barrier_eV": "The Fermi level less the substrate's valence edge.", "work_of_separation_J_per_m2": "The energy to part the interface into two relaxed slabs, with the film still strained.", "shortest_distance_across_A": "The shortest distance between an atom of the substrate and one of the film.", "interface_dipole_eV": "How far joining raises the film's levels against the substrate's, from where a common vacuum level puts them."}, "search": ["the learned potential PET-MAD, with D3's dispersion, relaxed 32 placings of 2 pairs of endings, and has a work of separation of 1.42 J/m² for this one", "Cu₂MgSiSe₄ ends, before relaxing and in one cell of its face, in Cu₂Se₂, MgSiSe at 1.1 Å, Se at 1.3 Å", "SrHg ends, before relaxing and in one cell of its face, in Sr, Hg at 2.0 Å"], "other_endings": ["in the same DFT with SrHg ending in Hg, Sr at 2.0 Å, which ranks 0.56 J/m² behind: electron barrier 0.80 eV, hole barrier 1.32 eV, dipole −0.46 eV and work of separation 0.70 J/m², with a bare work function of 3.89 eV for SrHg and Hg–Cu nearest across (its joined cell's furthest atom, of Cu, moved 0.68 Å; less sure, for a slab that may have changed form)"], "bonding": "shortest distance across 2.85 Å (Hg–Se, the film's atom first); contacts within 1.17 times their covalent radii and 0.7 Å of both atoms' shortest: Hg–Se 0.6 per nm² at 2.85 Å, Sr–Se 18.8 per nm² at 2.90–3.51 Å, Hg–Cu 0.6 per nm² at 2.92 Å, Sr–Cu 13.0 per nm² at 3.00–3.43 Å, Sr–Si 1.3 per nm² at 3.36–3.44 Å, Sr–Mg 0.6 per nm² at 3.53 Å", "structure": {"cell_A": [[0.0, 7.916, 0.0], [-19.485, 0.0, 0.0], [0.0, 0.0, 50.4]], "symbols": "Se Se Cu Cu Se Si Mg Se Se Mg Si Se Cu Cu Se Se Se Se Cu Cu Se Si Mg Se Se Mg Si Se Cu Cu Se Se Se Se Cu Cu Se Si Mg Se Se Mg Si Se Cu Cu Se Se Se Se Cu Cu Se Si Mg Se Se Mg Si Se Cu Cu Se Se Se Se Cu Cu Se Si Mg Se Se Mg Si Se Cu Cu Se Se Se Se Cu Cu Se Si Mg Se Se Mg Si Se Cu Cu Se Se Se Se Cu Cu Se Si Mg Se Se Mg Si Se Cu Cu Se Se Se Se Cu Cu Se Si Mg Se Se Mg Si Se Cu Cu Se Se Se Se Cu Cu Se Si Mg Se Se Mg Si Se Cu Cu Se Se Se Se Cu Cu Se Si Mg Se Se Mg Si Se Cu Cu Se Se Se Se Cu Cu Se Si Mg Se Se Mg Si Se Cu Cu Se Se Se Se Cu Cu Se Si Mg Se Se Mg Si Se Cu Cu Se Se Hg Sr Hg Sr Hg Sr Hg Sr Hg Sr Hg Sr Hg Sr Hg Sr Hg Sr Hg Sr Hg Sr Hg Sr Hg Sr Hg Sr Hg Sr Hg Sr Hg Sr Hg Sr Hg Sr Hg Sr Hg Sr Hg Sr Hg Sr Hg Sr Hg Sr Hg Sr Hg Sr Hg Sr Hg Sr Hg Sr", "substrate_atoms": 192, "positions_from_the_learned_potential_A": [[-12.24, 1.83, 6.78], [-12.24, 6.09, 6.78], [-10.07, 1.98, 7.59], [-10.07, 5.93, 7.6], [-8.79, 7.91, 7.74], [-12.96, 0.0, 7.94], [-12.84, 3.96, 8.11], [-8.97, 3.96, 8.22], [-12.28, 0.0, 10.14], [-9.69, 7.92, 10.17], [-9.69, 3.96, 10.39], [-11.98, 3.96, 10.53], [-6.5, 1.95, 11.34], [-6.5, 5.96, 11.34], [-8.88, 2.12, 11.48], [-8.88, 5.8, 11.48], [-12.13, 1.84, 13.61], [-12.13, 6.08, 13.61], [-9.75, 2.0, 13.75], [-9.75, 5.91, 13.75], [-8.73, 0.0, 14.6], [-12.93, 0.0, 14.73], [-12.91, 3.96, 14.88], [-9.0, 3.96, 14.94], [-12.25, 0.0, 16.92], [-9.66, 0.0, 16.97], [-9.69, 3.96, 17.12], [-11.98, 3.96, 17.25], [-6.5, 1.95, 18.1], [-6.5, 5.96, 18.1], [-8.88, 2.12, 18.24], [-8.88, 5.8, 18.24], [-12.13, 1.84, 20.38], [-12.13, 6.08, 20.38], [-9.75, 2.0, 20.51], [-9.75, 5.91, 20.51], [-8.73, 0.0, 21.36], [-12.93, 0.0, 21.49], [-12.91, 3.96, 21.65], [-9.0, 3.96, 21.7], [-12.25, 0.0, 23.68], [-9.66, 0.0, 23.73], [-9.69, 3.96, 23.89], [-11.98, 3.96, 24.02], [-6.5, 1.95, 24.87], [-6.5, 5.96, 24.87], [-8.88, 2.12, 25.0], [-8.88, 5.8, 25.0], [-12.18, 1.84, 27.24], [-12.14, 6.04, 27.25], [-9.81, 1.97, 27.23], [-9.72, 5.74, 27.34], [-8.74, 7.9, 28.1], [-12.83, 7.91, 28.44], [-12.92, 3.93, 28.61], [-8.9, 3.75, 28.6], [-12.04, 0.07, 30.75], [-9.29, 0.08, 30.61], [-9.98, 5.35, 29.87], [-11.83, 4.02, 30.97], [-6.3, 2.24, 30.88], [-3.7, 5.92, 32.26], [-8.31, 1.96, 32.21], [-8.48, 6.0, 32.22], [-5.74, 1.83, 6.78], [-5.74, 6.09, 6.78], [-3.58, 1.98, 7.59], [-3.58, 5.93, 7.6], [-2.29, 7.91, 7.74], [-6.47, 0.0, 7.94], [-6.34, 3.96, 8.11], [-2.48, 3.96, 8.22], [-5.78, 0.0, 10.14], [-3.19, 7.92, 10.17], [-3.2, 3.96, 10.39], [-5.49, 3.96, 10.53], [-0.0, 1.95, 11.34], [-0.0, 5.96, 11.34], [-2.39, 2.12, 11.48], [-2.39, 5.8, 11.48], [-5.64, 1.84, 13.61], [-5.64, 6.08, 13.61], [-3.25, 2.0, 13.75], [-3.25, 5.91, 13.75], [-2.24, 0.0, 14.6], [-6.44, 0.0, 14.73], [-6.42, 3.96, 14.88], [-2.5, 3.96, 14.94], [-5.75, 0.0, 16.92], [-3.17, 0.0, 16.97], [-3.19, 3.96, 17.12], [-5.48, 3.96, 17.25], [-0.0, 1.95, 18.1], [-0.0, 5.96, 18.1], [-2.39, 2.12, 18.24], [-2.39, 5.8, 18.24], [-5.64, 1.84, 20.38], [-5.64, 6.08, 20.38], [-3.25, 2.0, 20.51], [-3.25, 5.91, 20.51], [-2.24, 0.0, 21.36], [-6.44, 0.0, 21.49], [-6.42, 3.96, 21.65], [-2.5, 3.96, 21.7], [-5.75, 0.0, 23.68], [-3.17, 0.0, 23.73], [-3.19, 3.96, 23.89], [-5.48, 3.96, 24.02], [-0.0, 1.95, 24.87], [-0.0, 5.96, 24.87], [-2.39, 2.12, 25.0], [-2.39, 5.8, 25.0], [-5.7, 1.94, 27.1], [-5.62, 6.17, 27.07], [-3.35, 2.0, 27.19], [-3.26, 5.89, 27.25], [-2.28, 0.02, 27.95], [-6.46, 0.07, 28.14], [-6.4, 4.1, 28.34], [-2.55, 3.92, 28.33], [-5.66, 0.06, 30.26], [-3.07, 7.71, 30.34], [-2.93, 4.25, 30.58], [-5.31, 4.36, 30.68], [-0.23, 1.92, 32.01], [-1.31, 5.77, 31.27], [-2.61, 2.07, 31.57], [-0.27, 5.97, 33.41], [-18.73, 1.83, 6.78], [-18.73, 6.09, 6.78], [-16.57, 1.98, 7.59], [-16.57, 5.93, 7.6], [-15.28, 7.91, 7.74], [-19.46, 0.0, 7.94], [-19.33, 3.96, 8.11], [-15.47, 3.96, 8.22], [-18.77, 0.0, 10.14], [-16.18, 7.92, 10.17], [-16.19, 3.96, 10.39], [-18.48, 3.96, 10.53], [-12.99, 1.95, 11.34], [-12.99, 5.96, 11.34], [-15.38, 2.12, 11.48], [-15.38, 5.8, 11.48], [-18.63, 1.84, 13.61], [-18.63, 6.08, 13.61], [-16.24, 2.0, 13.75], [-16.24, 5.91, 13.75], [-15.23, 0.0, 14.6], [-19.43, 0.0, 14.73], [-19.41, 3.96, 14.88], [-15.49, 3.96, 14.94], [-18.74, 0.0, 16.92], [-16.16, 0.0, 16.97], [-16.18, 3.96, 17.12], [-18.47, 3.96, 17.25], [-12.99, 1.95, 18.1], [-12.99, 5.96, 18.1], [-15.38, 2.12, 18.24], [-15.38, 5.8, 18.24], [-18.63, 1.84, 20.38], [-18.63, 6.08, 20.38], [-16.24, 2.0, 20.51], [-16.24, 5.91, 20.51], [-15.23, 0.0, 21.36], [-19.43, 0.0, 21.49], [-19.41, 3.96, 21.65], [-15.49, 3.96, 21.7], [-18.74, 0.0, 23.68], [-16.16, 0.0, 23.73], [-16.18, 3.96, 23.89], [-18.47, 3.96, 24.02], [-12.99, 1.95, 24.87], [-12.99, 5.96, 24.87], [-15.38, 2.12, 25.0], [-15.38, 5.8, 25.0], [-18.57, 1.78, 27.14], [-18.6, 6.1, 27.15], [-16.18, 1.95, 27.3], [-16.21, 5.93, 27.29], [-15.14, 7.89, 28.21], [-0.02, 7.91, 28.21], [-0.02, 3.93, 28.19], [-15.53, 3.94, 28.48], [-19.13, 7.76, 30.49], [-16.53, 7.84, 30.29], [-16.49, 3.9, 30.54], [-18.79, 3.83, 30.66], [-11.83, 1.94, 32.32], [-11.81, 6.08, 32.38], [-15.84, 2.03, 31.86], [-15.89, 5.8, 31.88], [-0.23, 5.94, 43.62], [-2.18, 3.96, 41.73], [-0.23, 5.95, 39.78], [-2.24, 3.92, 37.81], [-0.16, 5.94, 36.26], [-2.25, 3.88, 34.0], [-15.82, 5.94, 43.62], [-17.76, 3.96, 41.73], [-15.81, 5.95, 39.78], [-17.69, 3.92, 37.82], [-15.8, 5.95, 35.85], [-17.74, 3.87, 33.78], [-11.92, 5.94, 43.62], [-13.87, 3.96, 41.73], [-11.92, 5.95, 39.78], [-13.82, 3.98, 37.72], [-12.08, 5.94, 35.48], [-13.9, 4.0, 33.48], [-8.02, 5.94, 43.62], [-9.97, 3.96, 41.73], [-8.02, 5.95, 39.78], [-10.01, 3.95, 37.7], [-7.96, 5.94, 35.91], [-10.05, 3.96, 33.75], [-4.12, 5.94, 43.62], [-6.07, 3.96, 41.73], [-4.12, 5.95, 39.78], [-6.06, 4.01, 37.8], [-4.33, 5.99, 35.56], [-6.29, 4.06, 33.54], [-0.23, 1.98, 43.62], [-2.18, 0.0, 41.73], [-0.23, 1.99, 39.78], [-2.25, 0.05, 37.78], [-0.16, 1.98, 35.78], [-2.24, 0.14, 33.93], [-15.82, 1.98, 43.62], [-17.76, 0.0, 41.73], [-15.81, 1.99, 39.78], [-17.69, 0.05, 37.82], [-15.69, 1.98, 35.85], [-17.71, 0.08, 33.77], [-11.92, 1.98, 43.62], [-13.87, 0.0, 41.73], [-11.92, 1.99, 39.78], [-13.81, 7.91, 37.72], [-12.15, 2.03, 35.49], [-13.89, 0.02, 33.47], [-8.02, 1.98, 43.62], [-9.97, 0.0, 41.73], [-8.02, 1.99, 39.78], [-10.0, 0.01, 37.8], [-7.86, 2.01, 35.92], [-9.95, 0.05, 34.07], [-4.12, 1.98, 43.62], [-6.07, 0.0, 41.73], [-4.12, 1.99, 39.78], [-6.08, 7.89, 37.78], [-4.45, 1.98, 35.74], [-6.17, 7.86, 33.31]], "relaxed_positions_A": [[-12.24, 1.83, 6.78], [-12.24, 6.09, 6.78], [-10.07, 1.98, 7.59], [-10.07, 5.93, 7.6], [-8.79, 7.91, 7.74], [-12.96, 0.0, 7.94], [-12.84, 3.96, 8.11], [-8.97, 3.96, 8.22], [-12.28, 0.0, 10.14], [-9.69, 7.92, 10.17], [-9.69, 3.96, 10.39], [-11.98, 3.96, 10.53], [-6.5, 1.95, 11.34], [-6.5, 5.96, 11.34], [-8.88, 2.12, 11.48], [-8.88, 5.8, 11.48], [-12.13, 1.84, 13.61], [-12.13, 6.08, 13.61], [-9.75, 2.0, 13.75], [-9.75, 5.91, 13.75], [-8.73, 0.0, 14.6], [-12.93, 0.0, 14.73], [-12.91, 3.96, 14.88], [-9.0, 3.96, 14.94], [-12.25, 0.0, 16.92], [-9.66, 0.0, 16.97], [-9.69, 3.96, 17.12], [-11.98, 3.96, 17.25], [-6.5, 1.95, 18.1], [-6.5, 5.96, 18.1], [-8.88, 2.12, 18.24], [-8.88, 5.8, 18.24], [-12.13, 1.84, 20.38], [-12.13, 6.08, 20.38], [-9.75, 2.0, 20.51], [-9.75, 5.91, 20.51], [-8.73, 0.0, 21.36], [-12.93, 0.0, 21.49], [-12.91, 3.96, 21.65], [-9.0, 3.96, 21.7], [-12.25, 0.0, 23.68], [-9.66, 0.0, 23.73], [-9.69, 3.96, 23.89], [-11.98, 3.96, 24.02], [-6.5, 1.95, 24.87], [-6.5, 5.96, 24.87], [-8.88, 2.12, 25.0], [-8.88, 5.8, 25.0], [-12.17, 1.86, 27.21], [-12.12, 6.03, 27.21], [-9.81, 2.02, 27.24], [-9.7, 5.71, 27.4], [-8.75, 7.92, 28.04], [-12.81, 7.9, 28.42], [-12.89, 3.95, 28.61], [-8.85, 3.75, 28.62], [-12.1, 0.06, 30.77], [-9.34, 0.07, 30.55], [-9.97, 5.33, 29.93], [-11.8, 4.01, 30.96], [-6.43, 2.26, 30.86], [-3.94, 5.91, 32.5], [-8.41, 1.93, 32.17], [-8.52, 5.93, 32.09], [-5.74, 1.83, 6.78], [-5.74, 6.09, 6.78], [-3.58, 1.98, 7.59], [-3.58, 5.93, 7.6], [-2.29, 7.91, 7.74], [-6.47, 0.0, 7.94], [-6.34, 3.96, 8.11], [-2.48, 3.96, 8.22], [-5.78, 0.0, 10.14], [-3.19, 7.92, 10.17], [-3.2, 3.96, 10.39], [-5.49, 3.96, 10.53], [-0.0, 1.95, 11.34], [-0.0, 5.96, 11.34], [-2.39, 2.12, 11.48], [-2.39, 5.8, 11.48], [-5.64, 1.84, 13.61], [-5.64, 6.08, 13.61], [-3.25, 2.0, 13.75], [-3.25, 5.91, 13.75], [-2.24, 0.0, 14.6], [-6.44, 0.0, 14.73], [-6.42, 3.96, 14.88], [-2.5, 3.96, 14.94], [-5.75, 0.0, 16.92], [-3.17, 0.0, 16.97], [-3.19, 3.96, 17.12], [-5.48, 3.96, 17.25], [-0.0, 1.95, 18.1], [-0.0, 5.96, 18.1], [-2.39, 2.12, 18.24], [-2.39, 5.8, 18.24], [-5.64, 1.84, 20.38], [-5.64, 6.08, 20.38], [-3.25, 2.0, 20.51], [-3.25, 5.91, 20.51], [-2.24, 0.0, 21.36], [-6.44, 0.0, 21.49], [-6.42, 3.96, 21.65], [-2.5, 3.96, 21.7], [-5.75, 0.0, 23.68], [-3.17, 0.0, 23.73], [-3.19, 3.96, 23.89], [-5.48, 3.96, 24.02], [-0.0, 1.95, 24.87], [-0.0, 5.96, 24.87], [-2.39, 2.12, 25.0], [-2.39, 5.8, 25.0], [-5.64, 1.97, 27.08], [-5.59, 6.21, 27.05], [-3.27, 2.03, 27.25], [-3.22, 5.92, 27.27], [-2.26, 0.03, 28.05], [-6.46, 0.12, 28.12], [-6.34, 4.14, 28.36], [-2.56, 3.96, 28.43], [-5.76, 0.07, 30.26], [-3.22, 7.64, 30.43], [-3.01, 4.16, 30.73], [-5.37, 4.34, 30.73], [-0.21, 1.87, 31.96], [-1.78, 5.83, 31.57], [-2.64, 1.96, 31.58], [-0.21, 5.94, 33.3], [-18.73, 1.83, 6.78], [-18.73, 6.09, 6.78], [-16.57, 1.98, 7.59], [-16.57, 5.93, 7.6], [-15.28, 7.91, 7.74], [-19.46, 0.0, 7.94], [-19.33, 3.96, 8.11], [-15.47, 3.96, 8.22], [-18.77, 0.0, 10.14], [-16.18, 7.92, 10.17], [-16.19, 3.96, 10.39], [-18.48, 3.96, 10.53], [-12.99, 1.95, 11.34], [-12.99, 5.96, 11.34], [-15.38, 2.12, 11.48], [-15.38, 5.8, 11.48], [-18.63, 1.84, 13.61], [-18.63, 6.08, 13.61], [-16.24, 2.0, 13.75], [-16.24, 5.91, 13.75], [-15.23, 0.0, 14.6], [-19.43, 0.0, 14.73], [-19.41, 3.96, 14.88], [-15.49, 3.96, 14.94], [-18.74, 0.0, 16.92], [-16.16, 0.0, 16.97], [-16.18, 3.96, 17.12], [-18.47, 3.96, 17.25], [-12.99, 1.95, 18.1], [-12.99, 5.96, 18.1], [-15.38, 2.12, 18.24], [-15.38, 5.8, 18.24], [-18.63, 1.84, 20.38], [-18.63, 6.08, 20.38], [-16.24, 2.0, 20.51], [-16.24, 5.91, 20.51], [-15.23, 0.0, 21.36], [-19.43, 0.0, 21.49], [-19.41, 3.96, 21.65], [-15.49, 3.96, 21.7], [-18.74, 0.0, 23.68], [-16.16, 0.0, 23.73], [-16.18, 3.96, 23.89], [-18.47, 3.96, 24.02], [-12.99, 1.95, 24.87], [-12.99, 5.96, 24.87], [-15.38, 2.12, 25.0], [-15.38, 5.8, 25.0], [-18.6, 1.84, 27.12], [-18.6, 6.12, 27.14], [-16.21, 1.96, 27.29], [-16.22, 5.92, 27.3], [-15.14, 7.89, 28.14], [0.02, 7.95, 28.26], [-0.02, 3.98, 28.28], [-15.5, 3.93, 28.48], [-18.97, 7.82, 30.48], [-16.41, 7.82, 30.3], [-16.44, 3.87, 30.55], [-18.68, 3.79, 30.69], [-11.84, 1.94, 32.3], [-11.91, 6.04, 32.38], [-15.68, 2.02, 31.83], [-15.76, 5.74, 31.85], [-0.24, 5.92, 43.52], [-2.19, 3.94, 41.63], [-0.24, 5.93, 39.68], [-2.25, 3.92, 37.74], [-0.21, 5.95, 36.15], [-2.15, 3.79, 33.95], [-15.82, 5.92, 43.52], [-17.77, 3.94, 41.63], [-15.82, 5.93, 39.68], [-17.71, 3.92, 37.73], [-15.8, 5.95, 35.81], [-17.7, 3.84, 33.75], [-11.93, 5.92, 43.52], [-13.88, 3.94, 41.63], [-11.93, 5.93, 39.68], [-13.85, 3.97, 37.66], [-12.06, 5.93, 35.55], [-13.86, 3.96, 33.64], [-8.03, 5.92, 43.52], [-9.98, 3.94, 41.63], [-8.03, 5.93, 39.68], [-10.01, 3.97, 37.66], [-7.96, 5.93, 35.85], [-10.08, 3.95, 33.77], [-4.13, 5.92, 43.52], [-6.08, 3.94, 41.63], [-4.13, 5.93, 39.68], [-6.08, 3.99, 37.7], [-4.33, 5.9, 35.4], [-6.33, 3.95, 33.62], [-0.24, 1.96, 43.52], [-2.19, -0.01, 41.63], [-0.24, 1.97, 39.68], [-2.25, 0.03, 37.74], [-0.09, 1.93, 35.74], [-2.22, 0.1, 33.94], [-15.82, 1.96, 43.52], [-17.77, -0.01, 41.63], [-15.82, 1.97, 39.68], [-17.7, 0.02, 37.75], [-15.77, 1.97, 35.86], [-17.67, 0.07, 33.74], [-11.93, 1.96, 43.52], [-13.88, -0.01, 41.63], [-11.93, 1.97, 39.68], [-13.84, 7.9, 37.66], [-12.04, 2.0, 35.61], [-13.85, 0.03, 33.65], [-8.03, 1.96, 43.52], [-9.98, -0.01, 41.63], [-8.03, 1.97, 39.68], [-10.0, -0.01, 37.74], [-7.95, 1.98, 35.92], [-9.99, -0.0, 34.02], [-4.13, 1.96, 43.52], [-6.08, -0.01, 41.63], [-4.13, 1.97, 39.68], [-6.07, 7.86, 37.65], [-4.36, 1.96, 35.79], [-6.23, 7.86, 33.39]], "largest_force_eV_per_A": 0.047}, "notes_on_the_results": {"warnings": ["The joined cell has rearranged, moving an atom of Cu in Cu₂MgSiSe₄ by 2.7 Å, and another search could end elsewhere.", "The crystals have begun to react or mix, and the values include that. These atoms have lost at least half of their shortest bonds to their own crystal, and are bonded to the other: 1 Cu of Cu₂MgSiSe₄ (from Se to Hg), 1 Cu of Cu₂MgSiSe₄ (from Se to Sr) and 1 Se of Cu₂MgSiSe₄ (from Si to Hg)."]}, "run_times": ["structure search with the learned potential PET-MAD and D3 (252 atoms): 616 s on 16 vCPUs (AMD EPYC).", "r²SCAN+rVV10 potentials and edges of a bulk crystal in our DFT code (16 atoms): 14 s on 16 vCPUs (AMD EPYC).", "HSE06 band edges of a bulk crystal in our DFT code (16 atoms): 12 s on 16 vCPUs (Intel Xeon).", "r²SCAN+rVV10 relaxation of a slab in our DFT code, 4 runs (192 to 252 atoms): 660 to 3,788 s each on 16 vCPUs (Intel Xeon).", "r²SCAN+rVV10 single point of a slab in our DFT code, 2 runs (252 atoms): 406 to 1,293 s each on 60 vCPUs (AMD EPYC, Intel Xeon).", "r²SCAN+rVV10 single point of a slab in our DFT code (192 atoms): 312 s on 16 vCPUs (Intel Xeon).", "r²SCAN+rVV10 relaxation of a slab in our DFT code, 2 runs (60 atoms): 74 to 529 s each on 16 vCPUs (AMD EPYC, Intel Xeon).", "r²SCAN+rVV10 single point of a slab in our DFT code, 2 runs (60 atoms): 268 to 333 s each on 16 vCPUs (Intel Xeon)."]}